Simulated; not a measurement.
{"formula": "Ca3Rh2Pt2Ge4", "space_group": "Immm", "property": "orbital make-up of the electronic states", "method": {"name": "r²SCAN, with Löwdin's projections of the states", "program": "our DFT code", "known_error": "In our tests on 61 crystals, our DFT code and VASP agreed within 0.05 eV on a centre and 1 point on a share nine times in ten, but another choice of orbitals often changes a share by 10 to 60% of itself, and typically moves a centre by 0.1 eV, or by 0.3 for an early metal's d and 0.7 for a metal's p."}, "notes": ["Our DFT code projects the states on free atoms' orbitals, made orthogonal by Löwdin's method, and our own script averages over energy, so counts and shares are approximate.", "A shell's centre is the mean energy of the middle 80% of its filled states, over all its element's atoms, and its marks are the means around their 10% and 90% points. Its count includes its share of the bonds, so a formally empty shell has one too.", "Energies are from the Fermi level, and states are counted down to −12 eV, or −17 for Ge 4s and Ge 4p. A shell may have gaps between its marks, so its centre is a mean and needn't be a level. Weight in a distant band can pull a mark far out, and the centre too.", "Densities of states are of both spins, and are converged to about 5%, except beside narrow peaks and in dips. Those at the Fermi level are averaged over about 0.1 eV, so beside a steep edge they take in its tail.", "The rest of the states lies in shells that aren't named, such as most elements' outer s, or in no orbital, as between the atoms. Most metals' empty p shells aren't projected on, so their neighbours' counts and shares take in part of that weight.", "The empty d shell of Ca is projected on for the shares, and not for the counts.", "The d shell of Ca is wide enough to take in part of the neighbours' states, so its weight at the Fermi level can be too high.", "These states are calculated without spin–orbit coupling, which would split Pt 5d."], "structure": {"cell": {"a": 4.173, "b": 4.193, "c": 24.783}, "sites": [["Ca", "2a", 0, 0, 0], ["Ca", "4j", 0.5, 0, 0.3546], ["Rh", "4i", 0, 0, 0.2494], ["Pt", "4j", 0.5, 0, 0.0991], ["Ge", "4i", 0, 0, 0.4512], ["Ge", "4j", 0.5, 0, 0.1983]], "relaxed_in": "r²SCAN", "starting_structure": "a guess, made by putting other elements into another crystal's structure, and relaxing or resizing it with learned potentials"}, "values": {"filled_shells": {"Rh 4d": {"electrons_per_atom": 8.5, "centre_eV": -2.85, "lower_mark_eV": -4.9, "upper_mark_eV": -1.4}, "Pt 5d": {"electrons_per_atom": 9.2, "centre_eV": -3.43, "lower_mark_eV": -4.9, "upper_mark_eV": -1.9}, "Ge 4s": {"electrons_per_atom": 1.5, "centre_eV": -9.08, "lower_mark_eV": -10.6, "upper_mark_eV": -3.3}, "Ge 4p": {"electrons_per_atom": 3.1, "centre_eV": -3.31, "lower_mark_eV": -5.6, "upper_mark_eV": -0.6}}, "states_at_the_fermi_level_per_eV_per_atom": 0.38, "mean_states_per_eV_per_atom_in_ranges_from_the_fermi_level": {"−1.5 to 0 eV": 0.45, "−0.3 to 0 eV": 0.4, "0 to 0.3 eV": 0.33, "0 to 1.5 eV": 0.45}, "shares_at_the_fermi_level_percent": {"Ge 4p": 40, "Ca 3d": 18, "Rh 4d": 14, "Pt 5d": 14, "Ge 4s": 4, "the rest": 10}, "states_at_the_fermi_level_per_eV_per_atom_of_its_element": {"Ca 3d": 0.25, "Rh 4d": 0.3, "Pt 5d": 0.3, "Ge 4s": 0.039, "Ge 4p": 0.42}}, "ground_state": {"method": "r²SCAN", "program": "our DFT code", "energy_above_hull_meV_per_atom": 0, "magnetic_order": "none"}, "notes_on_the_results": {"notes": ["Within 1.5 eV of the Fermi level the density of states, per eV and atom and averaged over about 0.1 eV, is highest (0.72) at the lower end of that range. Within 1.5 eV of the Fermi level it is lowest (0.31) at +0.25 eV."]}, "run_times": {"this_property": ["Our DFT code, r²SCAN single point with density of states, 2 runs (11 atoms, 9×9×9 k-mesh, 16×16×16 k-mesh for the density of states): 41 to 93 s each on 16 vCPUs.", "Of these, the runs added for the analysis of the shells (methods run: r²SCAN) used 11 vCPU-minutes.", "Of these, the runs added for the analysis of the Fermi level (methods run: r²SCAN) used 25 vCPU-minutes.", "A calculation may also rest on runs that weren't added for it."]}}